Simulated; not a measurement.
{"reaction": "Zr(OH)3Cl + H2O → Zr(OH)4 + HCl", "what": "Protolysis in the gas: the OH of H2O takes the place of Cl on Zr, and that leaves with its H.", "about": "One reaction of two uncharged molecules in the gas. The first is a precursor for atomic layer or chemical vapour deposition, a fragment of one or the product of its earlier exchanges, and the other a co-reactant, etchant, by-product or radical that it may meet. Such reactions run where doses overlap, and are only analogues of those on a surface. The reaction was listed by rule, so the same pair may react faster in another way, and its molecules may never have been made. Each is taken as a monomer, though some, such as BH3 and many of Al's, dimerise. Formulas show which atoms are joined, and no multiple bonds.", "method": {"program": "PySCF 2.15.1, in Gaussian basis sets with density fitting. Elements beyond Kr have scalar-relativistic core potentials, and lighter ones no relativity.", "search": "The learned potential OrbMol-v2 searched each molecule's shapes, conformers and spins. It sought the path from random guesses with the bonds half made, and by drawing the free molecules together, and followed each saddle down on both sides. Isomers of one complex are taken to interconvert freely.", "structures": "The lowest few forms of each molecule and the lowest path's saddles were relaxed in ωB97X-D3(BJ), in def2-TZVP with def2-SVP on C and H. So were that path's intermediates, and the reactants' complex and the deepest one where the potential binds them by over 34 kJ/mol, in one whole spin. That functional also gave the harmonic vibrations (by finite differences), the dipoles, the Mayer bond orders and the Hirshfeld charges, whose free atoms are spherical, spin-restricted Hartree–Fock ones.", "energies": "Single points on those structures in def2-TZVPD, with no counterpoise correction. ωB97M-V is the main method, and each molecule has the spin that is lowest in it. Open shells are unrestricted, and so is a singlet saddle, pair's complex or molecule with a partly filled d shell, where ωB97X-D3(BJ) finds that lower. Those states were tested for stability only in that functional, from which the others start. The d⁰ molecules of Cr, Ru and Os were tested too, unless a doubt says otherwise, but are taken as open shells only where all four functionals prefer that by 8 kJ/mol or more, since exact exchange favours it. Other singlet molecules are restricted and untested. r²SCAN has no exact exchange, and usually puts barriers too low. Spin–orbit coupling is left out, but for the levels of free O, OH and halogen atoms, which are from separate first-order PBE0 runs in our DFT code.", "CCSD(T)": "On restricted Hartree–Fock orbitals with a frozen core, in def2-TZVPP, plus MP2's change on going to def2-QZVPP. It isn't extrapolated to a complete basis. Transition metals' outer s and p shells, and the d shells of Ga to Br and In to I, are correlated in these valence bases with no counterpoise correction, which overbinds their saddles and complexes (by up to 26 kJ/mol, or 39%, in a few tests in MP2).", "thermal_terms": "Ideal gases at 1 bar, of rigid rotors with unscaled harmonic vibrations, each in one conformer. The entropy of modes under about 100 cm⁻¹ is damped by Grimme's formula. All the methods share these terms.", "rates": "Transition-state theory from the free reactants over each saddle, with Eckart's tunnelling. That is in series with their meeting, as hard spheres 5 Å across, and with the products' parting, by detailed balance with such a meeting (or for a single product, with its falling apart at kT/h). They're forward rates, in the limit of high pressure, with any complex in a steady state. An error of 10 kJ/mol changes one eightfold at 300 °C. The shared entropies' error can be tenfold too, and isn't in the spread."}, "known_errors": ["Against measurements on small molecules, ωB97M-V missed three of our five marks. Its reaction enthalpies are off by 7 kJ/mol on average (8%) in 27 cases with no transition metal, which passed, and by 20 (24%) in 14 with one, which missed. Its 16 rates of abstraction are off threefold on average, which passed. Its 12 other rates are off twentyfold, and their changes between like cases by 106%, which missed. The worst are its only two of transition metals: Ti(NMe2)4 with NH3 is ten million times too slow, for no known reason, and Fe(CO)4 with H2, which changes spin, 20,000 times too fast. Its 20 activation energies are off by 7 kJ/mol (42%), which missed. In that order CCSD(T), which lacks that Ti case, is off by 6%, 16%, elevenfold, eightfold and 21%. Four more cases have no calculated rate. Nearly all the rates are of silanes and germanes, and none is of Mo, W, Ru, Rh or Ir, nor of an exchange between centres, a silylation, an addition to an oxo or a transfer of O.", "In 47 random cases with a rate, most of them small, a separate search from other random starts gave one over ten times higher in 1 (2%), by 300,000 times, and over ten times lower in 2.", "DFT refines only the potential's lowest saddle for a stage, unless that fails. "], "molecules": {"Zr(OH)3Cl": {"spin": "singlet", "reacting_bonds": ["Zr–Cl 2.38 Å, order 0.94"], "charges_e": ["Zr +0.83"], "dipole_D": 3.77, "symmetry_number": 3}, "H2O": {"spin": "singlet", "reacting_bonds": ["H–O 0.96 Å, order 1.00"], "dipole_D": 2.05, "symmetry_number": 2}, "Zr(OH)4": {"spin": "singlet", "reacting_bonds": ["Zr–O 1.93 Å, order 0.88"], "charges_e": ["Zr +0.88"], "dipole_D": 0.07, "symmetry_number": 12}, "HCl": {"spin": "singlet", "reacting_bonds": ["H–Cl 1.28 Å, order 0.99"], "dipole_D": 1.26, "symmetry_number": 1}}, "reaction_enthalpy_at_298_K_kJ_mol": {"ωB97M-V": 38.0, "PW6B95-D3(BJ)": 41.5, "PBE0-D3(BJ)": 45.1, "r²SCAN-D4": 43.0, "CCSD(T)": 38.9, "range": "7.1 kJ/mol, 17% of their mean size", "signs": "agree"}, "of_which_zero_point_kJ_mol": -12.4, "reaction_entropy_at_298_K_J_mol_K": 11.0, "ωB97M-V_reaction_free_energy_at_1_bar_kJ_mol": {"100 °C": 34.4, "200 °C": 33.8, "300 °C": 33.3, "400 °C": 32.6}, "paths": [{"whole_spin": "singlet", "tries": 300, "path": "The lowest found. A lower one may exist.", "stages": [{"saddle_between": "the reactants' complex and the products' complex, by descents in DFT", "imaginary_mode_cm-1": "236i", "enthalpy_over_the_free_reactants_at_298_K_kJ_mol": {"ωB97M-V": 19.8, "PW6B95-D3(BJ)": 23.8, "PBE0-D3(BJ)": 17.3, "r²SCAN-D4": 8.8, "CCSD(T)": 23.0, "range": "15.0 kJ/mol, 81% of their mean size", "signs": "agree"}, "of_which_zero_point_kJ_mol": -5.7, "entropy_at_298_K_J_mol_K": -141.5, "parting": ["Zr–Cl 3.01 Å, order 0.28", "H–O 1.43 Å, order 0.20"], "forming": ["Zr–O 2.05 Å, order 0.67", "H–Cl 1.40 Å, order 0.72"], "charge_on_the_first_reactants_atoms_e": 0.03, "structure_Å": "Zr 0.00 0.00 0.00; Cl 2.32 1.71 -0.88; O -1.18 -1.48 0.34; H -1.91 -2.00 0.65; O -0.99 1.20 -1.16; H -0.91 2.04 -1.60; O 0.42 0.75 1.73; H 0.91 1.44 2.18; O 1.59 -0.92 -0.92; H 2.28 0.32 -1.08; H 1.83 -1.79 -1.23"}], "lowest_complexes_found": [{"what": "the reactants' complex", "enthalpy_over_the_free_reactants_at_298_K_kJ_mol": {"ωB97M-V": -53.8, "PW6B95-D3(BJ)": -49.3, "PBE0-D3(BJ)": -51.1, "r²SCAN-D4": -57.2, "range": "7.9 kJ/mol, 15% of their mean size", "signs": "agree"}, "entropy_at_298_K_J_mol_K": -145.4, "parting": ["Zr–Cl 2.42 Å, order 0.86", "H–O 0.97 Å, order 0.95"], "forming": ["Zr–O 2.43 Å, order 0.30", "H–Cl 2.66 Å, order 0.02"], "charge_on_the_first_reactants_atoms_e": -0.17}]}], "rates": {"°C": [100, 200, 300, 400], "log10_rate_constant_cm3_per_molecule_and_s": {"ωB97M-V": [-16.6, -15.9, -15.4, -15.0], "PW6B95-D3(BJ)": [-17.2, -16.4, -15.8, -15.3], "PBE0-D3(BJ)": [-16.3, -15.6, -15.2, -14.8], "r²SCAN-D4": [-15.3, -14.7, -14.4, -14.2], "CCSD(T)": [-17.1, -16.3, -15.7, -15.3], "range": [1.9, 1.7, 1.4, 1.1]}, "ωB97M-V_log10_chance_per_collision": [-7.4, -6.7, -6.2, -5.9], "ωB97M-V_limited_at_300_°C_by": "a saddle", "ωB97M-V_tunnelling_factor_at_the_highest_saddle": [1.0, 1.0, 1.0, 1.0]}, "run_times": ["search over shapes, conformers and spins, with the learned potential OrbMol-v2, 4 runs (2 to 9 atoms): 10 to 38 s each on 4 vCPUs (AMD EPYC, Intel Xeon).", "ωB97X-D3(BJ) relaxations and vibrations, and single points in four functionals, in PySCF, 2 runs (8 to 9 atoms): 167 to 267 s each on 8 vCPUs (AMD EPYC, Intel Xeon).", "ωB97X-D3(BJ) relaxations and vibrations, and single points in four functionals, in PySCF, 2 runs (2 to 3 atoms): 8 to 18 s each on 4 vCPUs (AMD EPYC).", "search for a reaction's path, with the learned potential OrbMol-v2, 2 runs (11 atoms): 270 to 585 s each on 16 vCPUs (AMD EPYC).", "ωB97X-D3(BJ) saddle search and vibrations, and single points in four functionals, in PySCF (11 atoms): 1,273 s on 8 vCPUs (AMD EPYC).", "ωB97X-D3(BJ) relaxation of a complex, its vibrations, and single points in four functionals, in PySCF (11 atoms): 675 s on 8 vCPUs (Intel Xeon).", "CCSD(T) in a triple-zeta basis, and MP2 in that and a quadruple-zeta one, in PySCF (11 atoms): 993 s on 16 vCPUs (Intel Xeon).", "CCSD(T) in a triple-zeta basis, and MP2 in that and a quadruple-zeta one, in PySCF, 2 runs (8 to 9 atoms): 506 to 570 s each on 8 vCPUs (AMD EPYC).", "CCSD(T) in a triple-zeta basis, and MP2 in that and a quadruple-zeta one, in PySCF, 2 runs (2 to 3 atoms): 4 to 5 s each on 4 vCPUs (AMD EPYC)."]}